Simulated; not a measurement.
{"property": "segregation of a dopant, solute or vacancy to a planar fault", "host": "InAs", "host_structure": "zinc-blende", "fault": "antiphase boundary on (1 1 0)", "guest": "Se on a site of As, at a charge of +1", "series": ["Guests on sites of As at the antiphase boundary on (1 1 0) in zinc-blende InAs"], "definition": "A segregation energy is that of the cell with the guest at a site, less that with it at the reference, 7.6 Å from the fault's middle. A negative one means that the fault binds the guest. The two elements change places across the boundary, so that as built like atoms bond, as many of each. As the clean fault relaxed, its two sides moved 0.6 Å sideways from the ideal structure's. The cell has a uniform background of opposite charge, and no free carriers. The record is for this charge alone, which needn't be the stable one.", "method": "r²SCAN, with plane waves and PAW, in a fixed periodic cell of 128 sites, in which the faults lie 17 Å apart and the guest 10.6 Å from its images. The learned potential PET-MAD, which knows no charge, relaxed 16 starts, with the guest or its neighbours pushed off each site. r²SCAN relaxed every atom, from each ideal site, shaken and without symmetry. The plane waves faded out smoothly about a cutoff of 450 eV, with Gaussian smearing of 0.01 eV, and energies are taken to zero width. The k-mesh was 2×2×1, shifted off Γ. The DFT code's search for lower electronic states ran on each final structure, and included magnetic ones. HSE06 and PBEsol repeated the main sites as single points on r²SCAN's structures, at 300 and 300 eV. The structures were scaled by 0.996 for PBEsol, which brings the pure host to that functional's own volume. There is no spin–orbit coupling, and no vibration or temperature. Neighbours are listed out to 3.23 Å, or to 1.22 times the nearest one's distance if that is more.", "known_errors": "No segregation energy has been checked against a measurement. Wider or longer cells moved ten guests' energies by 0.003 eV (3%) on average, and at most by 0.019. A search with about three times the starts, and harder shakes, changed one of 32 cases drawn at random by over 0.01 eV: an interstitial H, by 0.08. None of those guests had a lone pair.", "segregation_energy_on_the_site_nearest_the_fault's_middle_eV": {"r2SCAN": 0.456, "HSE06": 0.448, "PBEsol": 0.414}, "agreement": "The methods agree on the sign. They span 0.042, or 10% of their mean size.", "lowest_site_near_the_fault": {"height_ang": -3.3, "segregation_energy_eV": {"r2SCAN": -0.044, "HSE06": -0.044, "PBEsol": -0.04}}, "sites": [{"height_ang": -1.09, "segregation_energy_eV": {"r2SCAN": 0.456, "HSE06": 0.448, "PBEsol": 0.414}, "r2SCAN": {"without_the_guest": {"neighbours_ang": "1 As at 2.455, 2 In at 2.674, 1 In at 2.696", "bader_charge_e": -0.57}, "neighbours_ang": "1 As at 2.476, 2 In at 2.809, 1 In at 2.853", "move_off_the_site_ang": 0.04, "bader_charge_e": -0.67, "gap_on_a_mesh_that_misses_the_band_edges_eV": 0.86}}, {"height_ang": -3.3, "segregation_energy_eV": {"r2SCAN": -0.044, "HSE06": -0.044, "PBEsol": -0.04}, "r2SCAN": {"without_the_guest": {"neighbours_ang": "1 In at 2.636, 3 In at 2.642", "bader_charge_e": -0.85}, "neighbours_ang": "1 In at 2.742, 2 In at 2.753, 1 In at 2.760", "move_off_the_site_ang": 0.02, "bader_charge_e": -0.88, "gap_on_a_mesh_that_misses_the_band_edges_eV": 1.09}}, {"height_ang": -5.38, "segregation_energy_eV": {"r2SCAN": 0.015}, "r2SCAN": {"without_the_guest": {"neighbours_ang": "2 In at 2.645, 1 In at 2.651, 1 In at 2.658", "bader_charge_e": -0.84}, "neighbours_ang": "3 In at 2.760, 1 In at 2.780", "move_off_the_site_ang": 0.01, "bader_charge_e": -0.87, "gap_on_a_mesh_that_misses_the_band_edges_eV": 1.12}}, {"height_ang": -7.61, "role": "the reference", "stands_at_eV": 0.0, "r2SCAN": {"without_the_guest": {"neighbours_ang": "1 In at 2.640, 3 In at 2.647", "bader_charge_e": -0.84}, "neighbours_ang": "1 In at 2.752, 2 In at 2.760, 1 In at 2.765", "move_off_the_site_ang": 0.0, "bader_charge_e": -0.88, "gap_on_a_mesh_that_misses_the_band_edges_eV": 1.2}}], "clean_fault_r2SCAN": {"energy_mJ_per_m2": 436, "expansion_along_the_normal_ang": 0.04, "volume_for_each_site_ang3": 28.57}, "perfect_crystal_r2SCAN": {"space_group": "F-43m (216)", "unstrained_cell_to_which_the_indices_refer": {"a_ang": 6.109, "b_ang": 6.109, "c_ang": 6.109, "alpha": 90.0, "beta": 90.0, "gamma": 90.0}, "bulk_modulus_at_fixed_shape_and_sites_GPa": 57, "unstrained_gap_eV": 0.09}, "structures_r2SCAN": {"about": "The atoms are those nearest the guest, in Å from it, with z along the fault's normal.", "cell_ang": [[8.64, -6.109, 0.0], [8.64, 6.109, 0.0], [0.0, 0.0, 34.639]], "at_a_height_of_-1.09_ang": ["Se 0.000 0.000 0.000", "As 0.000 1.111 2.213", "In -2.251 -1.680 0.051", "In 2.250 -1.680 0.052", "In 0.000 1.686 -2.301", "In -2.185 2.690 2.124", "In 2.185 2.690 2.124", "As -2.150 -2.965 -2.243", "As 2.150 -2.965 -2.243", "As 4.328 -0.012 -0.018", "As -4.328 -0.012 -0.018", "As 0.000 0.033 -4.339", "In 0.000 -0.579 4.348", "As -2.178 3.143 -2.230", "As 2.178 3.143 -2.230", "In -2.140 -3.447 2.179", "In 2.140 -3.447 2.179"], "at_the_reference": ["Se 0.000 0.000 0.000", "In -0.001 1.587 2.249", "In -2.253 -1.593 0.071", "In 2.253 -1.594 0.071", "In 0.000 1.592 -2.261", "As 2.149 -3.049 -2.114", "As -2.148 -3.049 -2.114", "As -2.175 3.060 -2.088", "As 2.175 3.060 -2.088", "As 0.000 -0.003 4.321", "As 4.326 0.024 -0.003", "As -4.326 0.023 -0.003", "As 0.000 -0.010 -4.342", "As -2.149 -3.049 2.257", "As 2.149 -3.050 2.257", "As -2.176 3.064 2.232", "As 2.175 3.064 2.233"]}, "run_times": ["r²SCAN relaxation of the perfect crystal, in the DFT code (2 atoms): 10 s on 8 vCPUs (AMD EPYC).", "a search of a boundary's structures on the learned potential PET-MAD (32 atoms): 30 s on 16 vCPUs (AMD EPYC).", "r²SCAN relaxation of a fault, with single points of it and of the perfect crystal, in the DFT code (32 atoms): 606 s on 16 vCPUs (AMD EPYC 9755).", "a search of a guest's sites and forms on the learned potential PET-MAD (128 atoms): 37 s on 16 vCPUs (Intel Xeon).", "r²SCAN runs of the wide cell without a guest, in the DFT code, 2 runs (128 atoms): 107 to 507 s each on 16 vCPUs (AMD EPYC, Intel Xeon).", "r²SCAN relaxation and single point of a guest at one site, in the DFT code, 4 runs (128 atoms): 513 to 1,533 s each on 16 vCPUs (Intel Xeon).", "HSE06 single points on r²SCAN's structures, in the DFT code (128 atoms): 1,935 s on 32 vCPUs (AMD EPYC 9755).", "PBEsol search for the perfect crystal's volume, in the DFT code (2 atoms): 4 s on 8 vCPUs (AMD EPYC).", "PBEsol single points on r²SCAN's structures, in the DFT code, 3 runs (128 atoms): 151 to 264 s each on 16 vCPUs (AMD EPYC, Intel Xeon 6975P-C)."]}